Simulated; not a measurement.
{"formula": "Ti3ZnC", "space_group": "Cmcm", "property": "plasma frequency and Fermi velocity", "method": {"name": "r²SCAN", "program": "The DFT code and BoltzTraP2 26.3.1", "known_error": "In our tests on 28 metals, its plasma frequencies missed the measured ones by 13% in the median and were mostly too high, most of all in the magnets Fe and FeSn, at 1.7 and 2.6 times the measured."}, "notes": ["BoltzTraP2 interpolated the bands from 684 irreducible k-points. The sums over the Fermi surface are at 300 K, without spin–orbit coupling. The plasma frequency is Drude's, unscreened. All electrons are taken to have one mean free path λ, which isn't calculated. Correlations that make electrons heavier are left out."], "caution": "The crystal's structure or ground state is in some doubt; see the notes after the results.", "structure": {"cell": {"a": 3.106, "b": 10.739, "c": 8.409}, "sites": [["Ti", "4c", 0, 0.0395, 0.25], ["Ti", "8f", 0, 0.3727, 0.042], ["Zn", "4c", 0, 0.7474, 0.25], ["C", "4a", 0, 0, 0]], "relaxed_in": "r²SCAN", "starting_structure": "a guess, made by putting other elements into another crystal's structure, and relaxing or resizing it with learned potentials"}, "values": {"plasma_frequency_eV": 3.04, "rms_fermi_velocity_1e5_m_per_s": 2.99, "resistivity_times_mean_free_path_1e-16_ohm_m2": 16.8, "lowest_plasma_frequency_eV": 1.85, "highest_plasma_frequency_eV": 4.46, "resistivity_times_mean_free_path_along_best_axis_1e-16_ohm_m2": 8.35, "resistivity_times_mean_free_path_along_worst_axis_1e-16_ohm_m2": 39.3}, "ground_state": {"method": "r²SCAN", "program": "dft", "energy_above_hull_meV_per_atom": 0, "magnetic_order": "none"}, "notes_on_the_results": {"notes": ["The plasma frequency is 4.46 eV along a, 2.08 along c and 1.85 along b, with a root mean square of 3.04. On their own k-mesh, these sums have 0.55 states per eV and atom at the Fermi level.", "The resistivity times λ is 8.35 × 10⁻¹⁶ Ω m² along a, 29.7 along c and 39.3 along b, with a harmonic mean of 16.8.", "The remaining notes are on the crystal's structure and ground state.", "Learned potentials relaxed some other structures of this formula and put them higher, and DFT didn't calculate them, so one may still be lower."]}, "run_times": {"this_property": ["r²SCAN single point with band energies, 5 runs (10 atoms, 432 k-points): from 10 s (bands at 264 k-points) to 17 s (bands at 320 k-points) on 16 vCPUs (Intel Xeon), summing to 64 s.", "BoltzTraP2, band interpolation and Boltzmann transport, 3 runs (10 atoms, 7 bands): from 2 s (114 irreducible k-points) to 4 s (684 irreducible k-points) on 4 vCPUs (AMD EPYC), summing to 8 s.", "Together these used 18 vCPU-minutes."]}}